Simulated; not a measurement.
{"material": "amorphous Si₆₀La₂₁Y₁₉ oxide", "family": "silicate, aluminate and oxynitride glasses", "design": {"Al": 0, "Mg": 0, "Sr": 0, "La": 21, "Y": 19, "Sc": 0, "Ta": 0, "Ti": 0, "nitrogen": 0}, "nominal_atomic_percent": {"Si": 21.43, "La": 7.5, "Y": 6.79, "O": 64.29}, "method": "One small cell of this glass, which a learned potential quenched from the melt. r²SCAN in the DFT code relaxed the atoms without spin, in a cell whose volume the potential had set, and HSE06 was run on the result. A gap lies between a cell's highest filled and lowest empty levels at Γ, so tail and defect states count. The formation energy is from the elements' crystals and O₂ and N₂ molecules, with no correction. The quench is many orders of magnitude faster than any real melt's, and the glass has no hydrogen or pores, so a deposited film may be denser or lighter. This composition may crystallise or unmix when it is really melted.", "check_against_measurements": "None of these values has been checked against measurements.", "atoms_in_the_cell": {"La": 6, "O": 52, "Si": 17, "Y": 6}, "shows_crystalline_order": false, "formation_energy_ev_per_atom": -3.29, "r2scan_gap_ev": 4.54, "hse06_gap_ev": 5.887, "relaxation": {"converged": true, "steps": 7, "energy_change_ev": -0.111, "largest_force_left_ev_per_angstrom": 0.029}, "structure_from_the_learned_potential": {"cubic_cell_side_angstrom": 10.536, "positions_angstrom": {"La": [[3.933, 4.513, 10.286], [5.896, 8.743, 0.3], [2.487, 7.063, 3.285], [8.262, 6.011, 9.646], [7.199, 3.751, 4.335], [1.649, 7.637, 10.193]], "O": [[8.59, 7.862, 2.756], [2.713, 0.421, 0.024], [6.928, 1.938, 7.901], [7.801, 10.027, 7.242], [5.506, 6.045, 6.863], [6.862, 6.734, 1.19], [9.146, 10.147, 3.858], [8.126, 10.108, 9.833], [5.809, 9.044, 4.437], [5.309, 3.743, 5.7], [0.657, 4.021, 7.452], [7.245, 7.932, 8.69], [0.285, 1.992, 3.399], [10.273, 6.059, 0.54], [1.699, 9.373, 1.904], [9.396, 6.009, 7.557], [0.734, 5.231, 3.027], [1.378, 6.067, 6.143], [3.028, 3.005, 4.261], [7.029, 0.064, 1.436], [3.648, 3.399, 1.623], [2.083, 8.424, 7.864], [0.47, 10.079, 6.211], [3.511, 0.172, 8.011], [9.803, 8.521, 8.581], [3.292, 2.548, 8.894], [6.395, 4.226, 9.512], [4.544, 8.812, 6.635], [7.462, 1.508, 5.429], [3.94, 5.953, 4.681], [8.233, 2.285, 2.871], [3.249, 4.478, 6.831], [3.002, 6.503, 0.999], [6.861, 6.23, 3.987], [8.691, 3.782, 8.443], [4.171, 8.484, 9.321], [1.479, 1.835, 6.035], [10.149, 3.493, 1.359], [9.295, 4.022, 5.678], [8.645, 5.242, 2.438], [9.501, 1.487, 7.187], [0.371, 8.221, 4.172], [7.732, 2.13, 10.357], [2.161, 5.703, 8.876], [5.419, 2.204, 3.21], [2.992, 9.17, 4.497], [1.107, 0.968, 8.538], [2.973, 1.026, 2.635], [8.724, 7.972, 5.46], [9.612, 0.925, 1.14], [4.316, 9.507, 1.651], [4.636, 0.604, 5.297]], "Si": [[3.828, 2.464, 2.931], [8.145, 0.705, 0.47], [3.56, 9.036, 7.949], [1.859, 5.165, 7.399], [7.645, 6.548, 2.616], [2.959, 10.341, 1.531], [7.348, 3.006, 9.059], [9.708, 2.164, 2.226], [9.607, 4.442, 7.21], [7.944, 1.103, 6.889], [2.641, 1.096, 9.091], [0.503, 0.944, 7.012], [4.533, 5.169, 5.942], [8.336, 9.152, 8.54], [9.301, 8.564, 4.05], [4.412, 9.571, 5.133], [10.187, 5.057, 1.825]], "Y": [[0.946, 3.665, 4.706], [6.614, 7.608, 5.946], [1.057, 10.448, 4.003], [3.777, 2.224, 6.37], [6.818, 0.467, 3.611], [0.207, 7.881, 6.624]]}}, "structure_relaxed_by_dft": {"cubic_cell_side_angstrom": 10.536, "positions_angstrom": {"La": [[3.867, 4.533, 10.309], [5.893, 8.77, 0.299], [2.488, 7.004, 3.351], [8.263, 6.012, 9.646], [7.206, 3.764, 4.344], [1.648, 7.66, 10.224]], "O": [[8.546, 7.876, 2.766], [2.732, 0.421, 0.027], [6.986, 1.967, 7.882], [7.829, 10.037, 7.248], [5.618, 5.999, 6.875], [6.869, 6.743, 1.165], [9.177, 10.147, 3.841], [8.149, 10.099, 9.845], [5.757, 9.07, 4.408], [5.296, 3.717, 5.706], [0.697, 4.023, 7.375], [7.248, 7.953, 8.711], [0.258, 2.0, 3.398], [10.267, 6.088, 0.58], [1.732, 9.353, 1.889], [9.488, 6.02, 7.583], [0.7, 5.217, 3.06], [1.416, 6.087, 6.103], [3.015, 3.053, 4.256], [7.039, 0.088, 1.429], [3.632, 3.401, 1.624], [2.072, 8.399, 7.867], [0.469, 10.067, 6.201], [3.522, 0.138, 8.024], [9.812, 8.53, 8.568], [3.271, 2.524, 8.869], [6.423, 4.215, 9.516], [4.519, 8.767, 6.618], [7.454, 1.471, 5.412], [4.019, 6.002, 4.739], [8.207, 2.304, 2.849], [3.285, 4.516, 6.883], [2.992, 6.474, 1.006], [6.812, 6.222, 3.953], [8.739, 3.814, 8.471], [4.166, 8.433, 9.323], [1.495, 1.811, 6.035], [10.126, 3.51, 1.358], [9.265, 4.05, 5.702], [8.621, 5.241, 2.457], [9.525, 1.495, 7.145], [0.36, 8.206, 4.164], [7.771, 2.127, 10.345], [2.113, 5.708, 8.882], [5.388, 2.205, 3.207], [2.958, 9.133, 4.488], [1.107, 0.915, 8.534], [2.935, 1.038, 2.642], [8.698, 7.975, 5.446], [9.627, 0.927, 1.156], [4.356, 9.58, 1.652], [4.536, 0.596, 5.307]], "Si": [[3.804, 2.47, 2.939], [8.17, 0.706, 0.469], [3.557, 9.003, 7.947], [1.871, 5.202, 7.38], [7.627, 6.553, 2.6], [2.963, 10.354, 1.54], [7.391, 3.014, 9.055], [9.687, 2.181, 2.221], [9.639, 4.452, 7.218], [7.965, 1.101, 6.865], [2.637, 1.066, 9.088], [0.517, 0.922, 7.009], [4.576, 5.158, 5.986], [8.345, 9.152, 8.541], [9.296, 8.563, 4.044], [4.364, 9.56, 5.135], [10.166, 5.068, 1.846]], "Y": [[0.935, 3.643, 4.726], [6.568, 7.587, 5.85], [1.042, 10.436, 3.996], [3.774, 2.226, 6.4], [6.78, 0.478, 3.576], [0.202, 7.881, 6.613]]}}, "run_times": ["a learned potential's quench at 7 K/ps in LAMMPS, 4 melts to a run, 4 runs (398 to 403 atoms): 3,933 to 5,340 s each on 4 vCPUs (AMD EPYC).", "a learned potential's quench of 6 small cells in LAMMPS (81 atoms): 224 s on 4 vCPUs (AMD EPYC).", "r²SCAN relaxation, 6 runs (79 to 81 atoms): 30 to 83 s each on 16 vCPUs (AMD EPYC, Intel Xeon).", "r²SCAN single point, 6 runs (79 to 81 atoms): 8 to 23 s each on 16 vCPUs (Intel Xeon).", "HSE06 single point, 6 runs (79 to 81 atoms): 20 to 48 s each on 16 vCPUs (AMD EPYC, Intel Xeon)."]}